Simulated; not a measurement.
{"material": "R-3 CrCl₃(0001) on Cm InGa₃N₄(010) [wurtzite (11-20)]", "family": "junctions of semiconductors and insulators", "design": {"substrate": "InGa3N4", "film": "CrCl3", "fit": 1}, "method": "One abrupt interface between two stoichiometric slabs in vacuum, at 0 K, with the film strained to the substrate. Indices are on the axes of each space group's standard setting. Each crystal was relaxed beforehand in r²SCAN+rVV10 in VASP. The learned potential PET-MAD ranked its faces and endings, and with D3 chose the arrangement, and but for magnetic metals and some other magnets set the film's thinning and inner displacements and each slab's far face, which DFT holds as they are. r²SCAN+rVV10 in our DFT code (PAW, 480 eV, dipole correction) relaxed up to 6 Å on each side of the interface, and the same atoms of each slab alone, for up to three pairs of endings. The values are those of the pair with the highest work of separation less the cost of its two cuts, which is the potential's less what the bare slabs gain in DFT. Band edges are those of the unstrained bulk crystals in HSE06, plus any spin–orbit shift from r²SCAN in VASP, lined up by the atoms' potentials in each slab's middle, and followed to the interface along any field there.", "check_against_measurements": {"summary": "The valence offsets were compared with published measurements on 103 pairs, whatever face was measured, and the conduction offsets on 40, many of them derived from measured gaps. They were 0.91 and 0.93 eV off (root mean square). Half of the valence offsets were within 0.38 eV, but 19 missed by over 1 eV, and the worst by 3.9 eV. Sorted afterwards, those with a face that is said to be made neutral by a partly filled plane, or with a warning of a field, did no better than predicting no change, and those with a gap of over 6 eV were about 1.2 eV off. The work and the dipole are unchecked. About a fifth of the library was added after this comparison: most of its magnets, ordered alloys and semimetals, every crystal of over 24 atoms, and those with Pr, Nd or a noble gas.", "properties": {"valence offset": {"bar": "missed, with a mean error in a change of 0.92 eV, against a bar of 0.35 and 1.76 for predicting no change", "least_change_taken_as_resolved": "0.95 eV"}, "conduction offset": {"bar": "missed, with a mean error in a change of 0.70 eV, against a bar of 0.35 and 1.42 for predicting no change", "least_change_taken_as_resolved": "0.95 eV"}}}, "known_limit": "Our DFT code often warns that a k-mesh, which is shifted off Γ, lacks the crystal's symmetry. For 107 bulk crystals with that warning, the HSE06 gaps were within 0.1 eV of VASP's. Its effect on the slabs is untested.", "warnings": ["HSE06 can miss a magnet's gap by over 1 eV. It makes those of iron(III)'s and chromium(III)'s oxides too wide, and those of manganese(II)'s compounds too narrow.", "InGa₃N₄ is a small ordered cell, which stands for a crystal whose mixed atoms are usually disordered. Its gap and band edges may differ from a random one's by a few tenths of an eV.", "Nothing tests how far the two crystals would react in time, or whether this interface could be grown. Other faces, endings or oxygen contents can give very different values."], "substrate": {"formula": "InGa3N4", "space_group": "Cm", "lattice_lengths_A": [12.058, 3.263, 5.677], "face": "(010)", "cells_in_the_ending": 1, "outer_planes_before_relaxing": "InGa₃N₄, InGa₃N₄ at 1.6 Å", "on_the_relaxed_bare_face": "each element's outermost atom lies at a depth of 0.0 Å for N, 0.1 Å for In and 0.4 Å for Ga", "hse06_gap_eV": 2.19, "r2scan_rvv10_gap_without_spin_orbit_coupling_eV": 1.36, "spin_orbit_coupling_included": true, "bare_ionisation_energy_eV": 6.17, "bare_electron_affinity_eV": 3.99}, "film": {"formula": "CrCl3", "space_group": "R-3", "lattice_lengths_A": [5.952, 5.952, 17.203], "face": "(0001)", "cells_in_the_ending": 1, "outer_planes_before_relaxing": "Cl₃, Cr₂ at 1.3 Å, Cl₃ at 2.7 Å", "on_the_relaxed_bare_face": "each element's outermost atom lies at a depth of 0.0 Å for Cl and 1.4 Å for Cr", "note": "The lattice lengths are the unstrained crystal's, and the bare levels the strained film's.", "hse06_gap_eV": 3.91, "r2scan_rvv10_gap_without_spin_orbit_coupling_eV": 2.43, "spin_orbit_coupling_included": false, "bare_ionisation_energy_eV": 8.32, "bare_electron_affinity_eV": 4.41}, "fit": "2 cells of CrCl₃(0001) on 1 of InGa₃N₄(010), with [2-1-10] along [001], in 60.5 Å² and 176 atoms; the film is strained by +3.5% and −4.6% in the plane and +0.6% along its normal", "values": {"valence_offset_eV": -2.33, "conduction_offset_eV": -0.61, "work_of_separation_J_per_m2": 0.29, "shortest_distance_across_A": 3.02, "interface_dipole_eV": -0.19, "alignment": "staggered (type II), with the lower conduction edge in CrCl₃ and the higher valence edge in InGa₃N₄"}, "standard_errors": {}, "definitions": {"valence_offset_eV": "The film's valence edge less the substrate's.", "conduction_offset_eV": "The film's conduction edge less the substrate's.", "work_of_separation_J_per_m2": "The energy to part the interface into two relaxed slabs, with the film still strained.", "shortest_distance_across_A": "The shortest distance between an atom of the substrate and one of the film.", "interface_dipole_eV": "How far joining raises the film's levels against the substrate's, from where a common vacuum level puts them."}, "search": ["the learned potential PET-MAD, with D3's dispersion, relaxed 32 placings, and has a work of separation of 0.26 J/m² for this one", "InGa₃N₄ ends, before relaxing and in one cell of its face, in InGa₃N₄, InGa₃N₄ at 1.6 Å", "CrCl₃ ends, before relaxing and in one cell of its face, in Cl₃, Cr₂ at 1.3 Å, Cl₃ at 2.7 Å", "InGa₃N₄'s indices are on its ordered cell's axes, and its (010) is the (11-20) face of its parent wurtzite", "the potential has no spin, and was given Al in place of Cr", "in the search, magnetic CrCl₃ kept its bulk's structure throughout"], "other_endings": [], "bonding": "shortest distance across 3.02 Å (Cl–In, the film's atom first); contacts within 1.17 times their covalent radii and 0.7 Å of both atoms' shortest: none", "magnetism": ["bulk CrCl₃ is ferromagnetic, with 3.0 µB on Cr and 3.0 µB for each formula unit, which came lowest from 8 collinear starts in VASP's r²SCAN before it was relaxed, though another nearly ties with it; longer and non-collinear orders weren't tried, and the real crystal's may differ", "in our DFT code's spheres, which differ from VASP's, its magnetic atoms nearest the interface have 2.7 µB on Cr, against 2.7 µB on Cr at the bare face; inside the slab they have 2.6 to 2.7 µB on Cr", "with spins started as in the bulk, the joined cell has 48.0 µB, and its parts 48.0"], "moments_of_the_structures_atoms_bohr_magnetons": [0.0, -0.0, -0.0, 0.0, 0.0, 0.0, 0.0, 0.0, 0.0, -0.0, 0.0, 0.0, -0.0, -0.0, -0.0, -0.0, -0.0, -0.0, -0.0, 0.0, -0.0, -0.0, -0.0, -0.0, -0.0, -0.0, -0.0, -0.0, -0.0, -0.0, -0.0, -0.0, 0.0, -0.0, -0.0, -0.0, -0.0, -0.0, -0.0, -0.0, 0.0, 0.0, 0.0, 0.0, -0.0, -0.0, -0.0, -0.0, -0.0, -0.0, -0.0, -0.0, -0.0, -0.0, -0.0, -0.0, -0.0, 0.0, -0.0, 0.0, -0.0, -0.0, -0.0, -0.0, -0.0, -0.0, -0.0, -0.0, -0.0, -0.0, -0.0, -0.0, -0.0, -0.0, -0.0, 0.0, -0.0, -0.0, -0.0, -0.0, -0.0, -0.0, -0.0, -0.0, -0.0, 0.0, -0.0, -0.0, 0.0, -0.0, -0.0, 0.0, -0.0, -0.0, -0.0, -0.0, -0.0, -0.0, -0.0, 0.0, -0.0, -0.0, 0.0, -0.0, 0.0, 0.0, -0.0, -0.0, -0.0, -0.0, -0.0, -0.0, -0.02, -0.01, -0.0, 2.66, 2.65, -0.02, -0.0, -0.0, -0.02, -0.0, -0.0, 2.65, 2.65, -0.02, -0.0, -0.0, -0.02, -0.0, -0.0, 2.65, 2.66, -0.02, -0.0, -0.0, -0.01, -0.01, -0.01, 2.69, 2.68, -0.01, -0.01, -0.01, -0.02, -0.01, -0.0, 2.66, 2.65, -0.02, -0.0, -0.0, -0.02, -0.0, -0.0, 2.65, 2.65, -0.02, -0.0, -0.0, -0.02, -0.0, -0.0, 2.66, 2.66, -0.02, -0.0, -0.0, -0.01, -0.01, -0.01, 2.69, 2.68, -0.02, -0.01, -0.01], "structure": {"cell_A": [[5.677, 0.0, 0.0], [0.051, 10.665, 0.0], [0.0, 0.0, 57.6]], "symbols": "In Ga Ga Ga N N N N In Ga Ga Ga N N N N In Ga Ga Ga N N N N In Ga Ga Ga N N N N In Ga Ga Ga N N N N In Ga Ga Ga N N N N In Ga Ga Ga N N N N In Ga Ga Ga N N N N In Ga Ga Ga N N N N In Ga Ga Ga N N N N In Ga Ga Ga N N N N In Ga Ga Ga N N N N In Ga Ga Ga N N N N In Ga Ga Ga N N N N Cl Cl Cl Cr Cr Cl Cl Cl Cl Cl Cl Cr Cr Cl Cl Cl Cl Cl Cl Cr Cr Cl Cl Cl Cl Cl Cl Cr Cr Cl Cl Cl Cl Cl Cl Cr Cr Cl Cl Cl Cl Cl Cl Cr Cr Cl Cl Cl Cl Cl Cl Cr Cr Cl Cl Cl Cl Cl Cl Cr Cr Cl Cl Cl", "substrate_atoms": 112, "positions_from_the_learned_potential_A": [[2.76, 5.26, 6.72], [1.18, 2.55, 7.03], [2.64, 10.59, 7.0], [1.16, 7.87, 7.08], [2.9, 3.23, 6.78], [0.99, 0.77, 6.57], [2.8, 8.75, 6.91], [0.87, 6.09, 6.73], [5.63, 0.02, 8.25], [3.83, 8.04, 8.38], [5.7, 5.36, 8.31], [3.82, 2.66, 8.36], [5.69, 8.57, 8.44], [3.92, 6.1, 8.28], [0.02, 3.35, 8.38], [3.65, 0.7, 8.39], [2.88, 5.35, 9.97], [0.97, 2.7, 10.04], [2.79, 0.01, 10.03], [0.98, 7.96, 10.05], [2.87, 3.22, 10.02], [1.02, 0.77, 9.96], [2.85, 8.67, 10.04], [0.86, 6.0, 10.0], [0.0, 0.0, 11.64], [3.82, 8.04, 11.64], [5.67, 5.35, 11.64], [3.78, 2.62, 11.64], [0.04, 8.54, 11.64], [3.91, 6.12, 11.64], [5.66, 3.35, 11.64], [3.67, 0.67, 11.64], [2.87, 5.33, 13.27], [0.95, 2.71, 13.27], [2.81, 0.02, 13.27], [0.97, 7.96, 13.27], [2.86, 3.21, 13.27], [1.05, 0.78, 13.27], [2.85, 8.68, 13.27], [0.86, 6.0, 13.27], [0.0, 0.0, 14.9], [3.82, 8.04, 14.9], [5.67, 5.35, 14.9], [3.78, 2.62, 14.9], [0.04, 8.54, 14.9], [3.91, 6.12, 14.9], [5.66, 3.35, 14.9], [3.67, 0.67, 14.9], [2.87, 5.33, 16.53], [0.95, 2.71, 16.53], [2.81, 0.02, 16.53], [0.97, 7.96, 16.53], [2.86, 3.21, 16.53], [1.05, 0.78, 16.53], [2.85, 8.68, 16.53], [0.86, 6.0, 16.53], [0.0, 0.0, 18.16], [3.82, 8.04, 18.16], [5.67, 5.35, 18.16], [3.78, 2.62, 18.16], [0.04, 8.54, 18.16], [3.91, 6.12, 18.16], [5.66, 3.35, 18.16], [3.67, 0.67, 18.16], [2.87, 5.33, 19.79], [0.95, 2.71, 19.79], [2.81, 0.02, 19.79], [0.97, 7.96, 19.79], [2.86, 3.21, 19.79], [1.05, 0.78, 19.79], [2.85, 8.68, 19.79], [0.86, 6.0, 19.79], [0.0, 0.0, 21.43], [3.82, 8.04, 21.43], [5.67, 5.35, 21.43], [3.78, 2.62, 21.43], [0.04, 8.54, 21.43], [3.91, 6.12, 21.43], [5.66, 3.35, 21.43], [3.67, 0.67, 21.43], [2.87, 5.33, 23.06], [0.95, 2.71, 23.06], [2.81, 0.02, 23.06], [0.97, 7.96, 23.06], [2.86, 3.21, 23.06], [1.05, 0.78, 23.06], [2.85, 8.68, 23.06], [0.86, 6.0, 23.06], [0.02, 0.02, 24.74], [3.84, 8.04, 24.65], [5.66, 5.35, 24.67], [3.79, 2.63, 24.64], [0.06, 8.56, 24.67], [3.89, 6.1, 24.73], [5.67, 3.34, 24.65], [3.67, 0.67, 24.69], [2.82, 5.36, 26.44], [0.97, 2.71, 26.31], [2.85, 0.04, 26.38], [1.01, 8.0, 26.32], [2.83, 3.25, 26.25], [1.06, 0.77, 26.44], [2.88, 8.69, 26.31], [0.85, 6.04, 26.3], [5.66, 10.6, 28.03], [4.06, 7.9, 27.65], [5.46, 5.27, 27.69], [3.98, 2.55, 27.61], [0.09, 8.57, 27.9], [3.87, 6.12, 28.1], [5.62, 3.43, 27.77], [3.71, 0.77, 27.94], [3.96, 5.33, 51.03], [1.27, 3.45, 51.03], [4.1, 1.87, 51.03], [3.11, 3.55, 49.69], [3.13, 7.11, 49.69], [2.28, 5.33, 48.35], [2.1, 1.88, 48.35], [4.94, 3.45, 48.35], [1.11, 3.55, 45.26], [1.28, 7.0, 45.26], [4.12, 5.43, 45.26], [0.26, 1.77, 43.92], [0.28, 5.33, 43.91], [5.11, 3.55, 42.58], [2.12, 5.43, 42.58], [4.96, 7.01, 42.58], [3.94, 1.78, 39.49], [4.11, 5.23, 39.49], [1.27, 3.65, 39.49], [0.28, 5.33, 38.15], [3.11, 3.55, 38.14], [5.12, 7.1, 36.81], [4.95, 3.65, 36.81], [2.11, 5.23, 36.81], [3.96, 5.33, 33.72], [1.27, 3.45, 33.72], [4.1, 1.87, 33.72], [3.11, 3.55, 32.38], [3.13, 7.11, 32.37], [2.28, 5.33, 31.04], [2.1, 1.88, 31.04], [4.94, 3.45, 31.04], [1.14, 10.66, 51.03], [4.13, 8.78, 51.03], [1.29, 7.2, 51.03], [0.3, 8.88, 49.69], [0.26, 1.77, 49.69], [5.14, 10.66, 48.35], [4.97, 7.21, 48.35], [2.13, 8.78, 48.35], [3.97, 8.89, 45.26], [4.1, 1.67, 45.26], [1.26, 0.09, 45.26], [3.13, 7.11, 43.92], [3.14, 10.66, 43.91], [2.3, 8.88, 42.58], [4.93, 0.1, 42.58], [2.1, 1.67, 42.58], [1.13, 7.11, 39.49], [1.3, 10.56, 39.49], [4.14, 8.98, 39.49], [3.14, 10.66, 38.15], [0.3, 8.88, 38.14], [2.26, 1.77, 36.81], [2.14, 8.99, 36.81], [4.98, 10.56, 36.81], [1.14, 10.66, 33.72], [4.13, 8.78, 33.72], [1.29, 7.2, 33.72], [0.3, 8.88, 32.38], [0.26, 1.77, 32.37], [5.14, 10.66, 31.04], [4.97, 7.21, 31.04], [2.13, 8.78, 31.04]], "relaxed_positions_A": [[2.76, 5.26, 6.72], [1.18, 2.55, 7.03], [2.64, 10.59, 7.0], [1.16, 7.87, 7.08], [2.9, 3.23, 6.78], [0.99, 0.77, 6.57], [2.8, 8.75, 6.91], [0.87, 6.09, 6.73], [5.63, 0.02, 8.25], [3.83, 8.04, 8.38], [5.7, 5.36, 8.31], [3.82, 2.66, 8.36], [5.69, 8.57, 8.44], [3.92, 6.1, 8.28], [0.02, 3.35, 8.38], [3.65, 0.7, 8.39], [2.88, 5.35, 9.97], [0.97, 2.7, 10.04], [2.79, 0.01, 10.03], [0.98, 7.96, 10.05], [2.87, 3.22, 10.02], [1.02, 0.77, 9.96], [2.85, 8.67, 10.04], [0.86, 6.0, 10.0], [0.0, 0.0, 11.64], [3.82, 8.04, 11.64], [5.67, 5.35, 11.64], [3.78, 2.62, 11.64], [0.04, 8.54, 11.64], [3.91, 6.12, 11.64], [5.66, 3.35, 11.64], [3.67, 0.67, 11.64], [2.87, 5.33, 13.27], [0.95, 2.71, 13.27], [2.81, 0.02, 13.27], [0.97, 7.96, 13.27], [2.86, 3.21, 13.27], [1.05, 0.78, 13.27], [2.85, 8.68, 13.27], [0.86, 6.0, 13.27], [0.0, 0.0, 14.9], [3.82, 8.04, 14.9], [5.67, 5.35, 14.9], [3.78, 2.62, 14.9], [0.04, 8.54, 14.9], [3.91, 6.12, 14.9], [5.66, 3.35, 14.9], [3.67, 0.67, 14.9], [2.87, 5.33, 16.53], [0.95, 2.71, 16.53], [2.81, 0.02, 16.53], [0.97, 7.96, 16.53], [2.86, 3.21, 16.53], [1.05, 0.78, 16.53], [2.85, 8.68, 16.53], [0.86, 6.0, 16.53], [0.0, 0.0, 18.16], [3.82, 8.04, 18.16], [5.67, 5.35, 18.16], [3.78, 2.62, 18.16], [0.04, 8.54, 18.16], [3.91, 6.12, 18.16], [5.66, 3.35, 18.16], [3.67, 0.67, 18.16], [2.87, 5.33, 19.79], [0.95, 2.71, 19.79], [2.81, 0.02, 19.79], [0.97, 7.96, 19.79], [2.86, 3.21, 19.79], [1.05, 0.78, 19.79], [2.85, 8.68, 19.79], [0.86, 6.0, 19.79], [0.0, 0.0, 21.43], [3.82, 8.04, 21.43], [5.67, 5.35, 21.43], [3.78, 2.62, 21.43], [0.04, 8.54, 21.43], [3.91, 6.12, 21.43], [5.66, 3.35, 21.43], [3.67, 0.67, 21.43], [2.87, 5.33, 23.06], [0.95, 2.71, 23.06], [2.81, 0.02, 23.06], [0.97, 7.96, 23.06], [2.86, 3.21, 23.06], [1.05, 0.78, 23.06], [2.85, 8.68, 23.06], [0.86, 6.0, 23.06], [0.02, 0.02, 24.74], [3.84, 8.04, 24.65], [5.66, 5.35, 24.67], [3.79, 2.63, 24.64], [0.06, 8.56, 24.66], [3.88, 6.1, 24.74], [5.67, 3.34, 24.65], [3.67, 0.67, 24.69], [2.82, 5.36, 26.45], [0.97, 2.7, 26.31], [2.84, 0.03, 26.38], [1.0, 8.0, 26.32], [2.83, 3.25, 26.25], [1.06, 0.77, 26.44], [2.88, 8.69, 26.3], [0.84, 6.05, 26.3], [5.67, 10.61, 28.05], [4.05, 7.9, 27.66], [5.46, 5.27, 27.7], [3.98, 2.54, 27.61], [0.08, 8.57, 27.89], [3.87, 6.12, 28.12], [5.61, 3.42, 27.77], [3.71, 0.75, 27.94], [3.9, 5.32, 51.02], [1.21, 3.44, 51.02], [4.05, 1.86, 51.02], [3.06, 3.54, 49.68], [3.07, 7.1, 49.67], [2.22, 5.32, 48.34], [2.05, 1.87, 48.34], [4.89, 3.44, 48.34], [1.06, 3.55, 45.25], [1.23, 7.0, 45.25], [4.07, 5.42, 45.25], [0.21, 1.77, 43.91], [0.23, 5.32, 43.9], [5.05, 3.54, 42.57], [2.07, 5.42, 42.57], [4.91, 7.0, 42.57], [3.89, 1.77, 39.47], [4.06, 5.22, 39.47], [1.22, 3.64, 39.47], [0.23, 5.32, 38.14], [3.06, 3.54, 38.13], [5.07, 7.1, 36.8], [4.9, 3.65, 36.8], [2.06, 5.22, 36.8], [3.98, 5.33, 33.7], [1.22, 3.42, 33.72], [4.07, 1.89, 33.71], [3.1, 3.59, 32.37], [3.14, 7.07, 32.36], [2.26, 5.32, 31.05], [2.14, 1.91, 31.0], [4.98, 3.42, 31.02], [1.09, 10.66, 51.02], [4.08, 8.77, 51.02], [1.24, 7.2, 51.02], [0.24, 8.88, 49.68], [0.21, 1.77, 49.67], [5.09, 10.65, 48.34], [4.91, 7.2, 48.34], [2.08, 8.78, 48.34], [3.92, 8.88, 45.25], [4.04, 1.66, 45.25], [1.2, 0.09, 45.25], [3.07, 7.1, 43.91], [3.09, 10.65, 43.9], [2.24, 8.87, 42.57], [4.88, 0.09, 42.57], [2.04, 1.67, 42.57], [1.07, 7.1, 39.47], [1.25, 10.55, 39.47], [4.08, 8.98, 39.47], [3.09, 10.65, 38.14], [0.24, 8.88, 38.13], [2.21, 1.76, 36.8], [2.08, 8.98, 36.8], [4.93, 10.55, 36.8], [1.16, 10.66, 33.68], [4.1, 8.76, 33.7], [1.26, 7.23, 33.71], [0.31, 8.9, 32.36], [0.27, 1.76, 32.37], [5.13, 10.67, 31.02], [5.01, 7.24, 31.02], [2.18, 8.74, 30.99]], "largest_force_eV_per_A": 0.071}, "notes_on_the_results": {"warnings": ["Real CrCl₃ is an antiferromagnet, whose ferromagnetic layers alternate in direction."]}, "run_times": ["structure search with the learned potential PET-MAD and D3 (176 atoms): 339 s on 16 vCPUs (AMD EPYC).", "r²SCAN+rVV10 potentials and edges of a bulk crystal in our DFT code, 2 runs (8 atoms): 11 to 13 s each on 16 vCPUs (AMD EPYC).", "HSE06 band edges of a bulk crystal in our DFT code, 2 runs (8 atoms): 9 to 15 s each on 16 vCPUs (AMD EPYC, Intel Xeon).", "r²SCAN+rVV10 relaxation of a slab in our DFT code (176 atoms): 875 s on 60 vCPUs (Intel Xeon).", "r²SCAN+rVV10 single point of a slab in our DFT code (176 atoms): 292 s on 60 vCPUs (Intel Xeon).", "r²SCAN+rVV10 relaxation of a slab in our DFT code, 2 runs (64 to 112 atoms): 116 to 300 s each on 16 vCPUs (AMD EPYC, Intel Xeon).", "r²SCAN+rVV10 single point of a slab in our DFT code, 2 runs (64 to 112 atoms): 59 to 81 s each on 16 vCPUs (AMD EPYC, Intel Xeon)."]}